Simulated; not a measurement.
{"formula": "Ca2IrC2", "space_group": "P-3m1", "property": "Bader charges", "method": {"name": "r²SCAN, with Bader's analysis of the density", "program": "our DFT code", "known_error": "In our tests on over 100 crystals, our DFT code's and VASP's mean charges of an element differed by 0.01 e in the median, and by about 0.3 e at most, in perchlorates, where our DFT code's match a calculation with all the electrons."}, "notes": ["A Bader charge is not an oxidation state: in a salt it's usually smaller, and in an alloy it also counts how the atoms share the space.", "Our own script averages the atoms' charges, and gives any maximum of the density on a bond between two like atoms of a non-metal or metalloid to those atoms.", "Electrons between the atoms, as in an electride, count as an atom's unless the density has a maximum there.", "The values leave out spin–orbit coupling."], "values": {"mean_charges_e": {"Ca": 1.4, "Ir": -1.03, "C": -0.88}, "mean_basin_volumes_Å3": {"Ca": 14.5, "Ir": 31.2, "C": 16.0}}, "structure": {"cell": {"a": 4.49, "c": 5.282}, "sites": [["Ca", "2d", "1/3", "2/3", 0.2484], ["Ir", "1a", 0, 0, 0], ["C", "2c", 0, 0, 0.3759]], "relaxed_in": "r²SCAN", "starting_structure": "a guess, made by putting other elements into another crystal's structure, and relaxing or resizing it with learned potentials"}, "ground_state": {"method": "r²SCAN", "program": "our DFT code", "energy_above_hull_meV_per_atom": 0, "magnetic_order": "none"}, "notes_on_the_results": {"notes": ["The remaining notes are on the crystal's structure and ground state.", "The crystal's relaxation began in space group C2/c with 10 atoms in the primitive cell, and ended within 0.03 Å of the higher symmetry of space group P-3m1."]}, "run_times": {"this_property": ["Our DFT code, r²SCAN single point with Bader charges (5 atoms, 1,152 k-points): 13 s on 4 vCPUs (AMD EPYC)."]}}